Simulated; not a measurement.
{"material": "C2/c Nb₂O₅(100) on Pnma YScO₃(110)", "family": "junctions of semiconductors and insulators", "design": {"substrate": "YScO3", "film": "Nb2O5", "fit": 1}, "method": "One abrupt interface between two stoichiometric slabs in vacuum, at 0 K, with the film strained to the substrate. Indices are on the axes of each space group's standard setting. Each crystal was relaxed beforehand in r²SCAN+rVV10 in VASP. The learned potential PET-MAD ranked its faces and endings, and with D3 chose the arrangement, and but for magnetic metals and some other magnets set the film's thinning and inner displacements and each slab's far face, which DFT holds as they are. r²SCAN+rVV10 in our DFT code (PAW, 480 eV, dipole correction) relaxed up to 6 Å on each side of the interface, and the same atoms of each slab alone, for up to three pairs of endings. The values are those of the pair with the highest work of separation less the cost of its two cuts, which is the potential's less what the bare slabs gain in DFT. Band edges are those of the unstrained bulk crystals in HSE06, plus any spin–orbit shift from r²SCAN in VASP, lined up by the atoms' potentials in each slab's middle, and followed to the interface along any field there.", "check_against_measurements": {"summary": "The valence offsets were compared with published measurements on 103 pairs, whatever face was measured, and the conduction offsets on 40, many of them derived from measured gaps. They were 0.91 and 0.93 eV off (root mean square). Half of the valence offsets were within 0.38 eV, but 19 missed by over 1 eV, and the worst by 3.9 eV. Sorted afterwards, those with a face that is said to be made neutral by a partly filled plane, or with a warning of a field, did no better than predicting no change, and those with a gap of over 6 eV were about 1.2 eV off. The work and the dipole are unchecked. About a fifth of the library was added after this comparison: most of its magnets, ordered alloys and semimetals, every crystal of over 24 atoms, and those with Pr, Nd or a noble gas.", "properties": {"valence offset": {"bar": "missed, with a mean error in a change of 0.92 eV, against a bar of 0.35 and 1.76 for predicting no change", "least_change_taken_as_resolved": "0.95 eV"}, "conduction offset": {"bar": "missed, with a mean error in a change of 0.70 eV, against a bar of 0.35 and 1.42 for predicting no change", "least_change_taken_as_resolved": "0.95 eV"}}}, "known_limit": "Our DFT code often warns that a k-mesh, which is shifted off Γ, lacks the crystal's symmetry. For 107 bulk crystals with that warning, the HSE06 gaps were within 0.1 eV of VASP's. Its effect on the slabs is untested.", "warnings": ["Nothing tests how far the two crystals would react in time, or whether this interface could be grown. Other faces, endings or oxygen contents can give very different values."], "caution": "Some of these results are doubtful; see the notes after them.", "substrate": {"formula": "YScO3", "space_group": "Pnma", "lattice_lengths_A": [5.715, 7.888, 5.417], "face": "(110)", "cells_in_the_ending": 1, "outer_planes_before_relaxing": "Y, O₂ at 0.5 Å, O at 0.9 Å, Sc₂ at 1.5 Å (the cut goes through a plane of YO₃, and leaves it partly filled, with O₂)", "on_the_relaxed_bare_face": "each element's outermost atom lies at a depth of 0.0 Å for Y, 0.1 Å for O and 1.2 Å for Sc", "hse06_gap_eV": 6.3, "r2scan_rvv10_gap_without_spin_orbit_coupling_eV": 5.03, "spin_orbit_coupling_included": true, "bare_ionisation_energy_eV": 5.86, "bare_electron_affinity_eV": -0.44}, "film": {"formula": "Nb2O5", "space_group": "C2/c", "lattice_lengths_A": [12.77, 4.868, 5.545], "face": "(100)", "cells_in_the_ending": 1, "outer_planes_before_relaxing": "O₂, Nb₂ at 0.8 Å, O₂ at 1.2 Å, O₂ at 2.5 Å", "on_the_relaxed_bare_face": "each element's outermost atom lies at a depth of 0.0 Å for O and 0.8 Å for Nb", "note": "The lattice lengths are the unstrained crystal's, and the bare levels the strained film's.", "hse06_gap_eV": 4.11, "r2scan_rvv10_gap_without_spin_orbit_coupling_eV": 3.09, "spin_orbit_coupling_included": true, "bare_ionisation_energy_eV": 8.86, "bare_electron_affinity_eV": 4.75}, "fit": "2 cells of Nb₂O₅(100) on 1 of YScO₃(110), with [001] along [001], in 52.8 Å² and 164 atoms; the film is strained by +0.1% and −2.3% in the plane and +0.9% along its normal", "values": {"valence_offset_eV": -0.85, "conduction_offset_eV": -3.04, "work_of_separation_J_per_m2": 1.84, "shortest_distance_across_A": 1.98, "interface_dipole_eV": 2.15, "alignment": "staggered (type II), with the lower conduction edge in Nb₂O₅ and the higher valence edge in YScO₃"}, "standard_errors": {}, "definitions": {"valence_offset_eV": "The film's valence edge less the substrate's.", "conduction_offset_eV": "The film's conduction edge less the substrate's.", "work_of_separation_J_per_m2": "The energy to part the interface into two relaxed slabs, with the film still strained.", "shortest_distance_across_A": "The shortest distance between an atom of the substrate and one of the film.", "interface_dipole_eV": "How far joining raises the film's levels against the substrate's, from where a common vacuum level puts them."}, "search": ["the learned potential PET-MAD, with D3's dispersion, relaxed 64 placings of 2 pairs of endings, and has a work of separation of 1.93 J/m² for this one", "YScO₃ ends, before relaxing and in one cell of its face, in Y, O₂ at 0.5 Å, O at 0.9 Å, Sc₂ at 1.5 Å (the cut goes through a plane of YO₃, and leaves it partly filled, with O₂)", "Nb₂O₅ ends, before relaxing and in one cell of its face, in O₂, Nb₂ at 0.8 Å, O₂ at 1.2 Å, O₂ at 2.5 Å"], "other_endings": ["in the same DFT with YScO₃ ending in O₂, YO at 0.7 Å, Sc₂ at 1.4 Å, YO at 2.1 Å (the cut goes through a plane of YO₃, and leaves it partly filled, with O₂), which ranks 0.10 J/m² behind: valence offset +0.06 eV, conduction offset −2.13 eV, dipole +1.35 eV and work of separation 1.84 J/m², with a bare ionisation energy of 7.58 eV for YScO₃ and Nb–O nearest across (its joined cell's furthest atom, of O, moved 1.19 Å)"], "bonding": "shortest distance across 1.98 Å (Nb–O, the film's atom first); contacts within 1.17 times their covalent radii and 0.7 Å of both atoms' shortest: Nb–O 3.8 per nm² at 1.98–2.02 Å, O–Sc 3.8 per nm² at 2.20–2.45 Å, O–Y 5.7 per nm² at 2.29–2.55 Å", "structure": {"cell_A": [[5.417, 0.0, 0.0], [0.0, 9.741, 0.0], [0.0, 0.0, 50.4]], "symbols": "Y O O O Sc Sc O Y O O O O Y O Sc Sc O Y O O O O Y O Sc Sc O Y O O O O Y O Sc Sc O Y O O O O Y O Sc Sc O Y O O O O Y O Sc Sc O Y O O O O Y O Sc Sc O Y O O O O Y O Sc Sc O O O Y O O Nb Nb O O O O O O Nb Nb O O O O Nb Nb O O O O O O Nb Nb O O O O Nb Nb O O O O O O Nb Nb O O O O Nb Nb O O O O O O Nb Nb O O O O Nb Nb O O O O O O Nb Nb O O O O Nb Nb O O O O O O Nb Nb O O", "substrate_atoms": 80, "positions_from_the_learned_potential_A": [[5.35, 0.51, 6.62], [0.87, 8.28, 6.71], [3.27, 0.29, 6.79], [4.7, 2.63, 7.12], [2.88, 2.09, 7.79], [0.09, 6.87, 7.82], [1.1, 0.92, 8.38], [2.49, 8.78, 8.49], [2.05, 3.75, 8.57], [4.57, 5.41, 8.9], [1.66, 6.72, 8.95], [4.66, 8.28, 9.01], [5.42, 3.35, 9.1], [3.74, 1.37, 9.44], [5.42, 0.3, 10.09], [2.77, 5.18, 9.87], [1.65, 8.97, 10.59], [0.11, 6.92, 10.88], [0.69, 2.08, 10.92], [3.75, 3.74, 11.09], [1.1, 4.94, 11.2], [3.41, 6.6, 11.4], [2.81, 1.74, 11.46], [4.37, 9.48, 11.74], [2.71, 8.38, 12.29], [0.0, 3.51, 12.29], [1.03, 7.31, 12.87], [2.61, 5.32, 13.16], [2.01, 0.43, 13.19], [4.39, 2.05, 13.4], [1.68, 3.3, 13.5], [4.71, 4.92, 13.71], [5.31, 0.02, 13.75], [3.73, 7.78, 14.03], [0.0, 6.71, 14.61], [2.71, 1.84, 14.61], [1.68, 5.63, 15.19], [0.1, 3.65, 15.47], [0.7, 8.49, 15.5], [3.73, 0.37, 15.72], [1.03, 1.62, 15.81], [3.41, 3.24, 16.03], [2.81, 8.09, 16.06], [4.39, 6.11, 16.34], [2.71, 5.03, 16.92], [0.0, 0.16, 16.92], [1.03, 3.95, 17.5], [2.61, 1.97, 17.78], [2.01, 6.82, 17.81], [4.39, 8.44, 18.03], [1.68, 9.68, 18.13], [4.71, 1.56, 18.34], [5.31, 6.41, 18.37], [3.73, 4.43, 18.66], [0.0, 3.35, 19.24], [2.71, 8.22, 19.24], [1.66, 2.27, 19.79], [0.11, 0.27, 20.11], [0.71, 5.13, 20.12], [3.81, 6.79, 20.33], [1.05, 8.0, 20.44], [3.39, 9.67, 20.57], [2.83, 4.8, 20.71], [4.36, 2.8, 20.93], [2.71, 1.69, 21.47], [0.05, 6.5, 21.67], [1.02, 0.71, 22.12], [2.72, 8.32, 22.31], [1.99, 3.45, 22.56], [4.38, 5.0, 22.64], [1.9, 6.24, 22.54], [4.78, 7.96, 22.92], [5.26, 2.93, 23.01], [3.91, 1.05, 23.07], [0.13, 9.55, 23.83], [2.73, 4.91, 23.8], [1.97, 8.96, 24.18], [0.63, 1.71, 24.84], [3.65, 3.34, 24.83], [2.79, 1.25, 24.89], [4.02, 0.33, 43.78], [1.31, 4.87, 43.78], [2.55, 1.23, 42.97], [5.26, 3.92, 42.96], [0.98, 2.41, 43.0], [3.68, 2.78, 43.0], [5.35, 4.5, 41.16], [2.65, 0.66, 41.17], [1.87, 2.89, 39.83], [4.58, 2.27, 39.83], [0.4, 3.84, 39.43], [3.1, 1.32, 39.43], [3.96, 4.65, 38.61], [1.26, 0.51, 38.61], [0.25, 2.95, 37.51], [2.95, 2.21, 37.51], [3.82, 3.75, 36.69], [1.12, 1.42, 36.68], [2.35, 4.71, 36.3], [5.06, 0.44, 36.31], [1.57, 2.08, 34.95], [4.27, 3.07, 34.95], [3.48, 0.44, 33.61], [0.76, 4.72, 33.6], [2.01, 1.4, 33.22], [4.71, 3.74, 33.22], [0.17, 2.21, 32.39], [2.88, 2.95, 32.39], [1.85, 0.51, 31.28], [4.57, 4.66, 31.27], [0.01, 1.31, 30.45], [2.74, 3.86, 30.38], [3.97, 2.32, 30.07], [1.26, 2.88, 30.07], [3.07, 4.5, 28.59], [0.42, 0.72, 28.7], [4.73, 2.79, 27.25], [2.06, 2.52, 26.9], [3.35, 4.04, 26.72], [0.51, 1.42, 26.88], [1.85, 5.06, 25.79], [4.47, 0.14, 25.98], [4.02, 5.2, 43.78], [1.31, 9.74, 43.78], [2.55, 6.1, 42.97], [5.26, 8.79, 42.96], [0.98, 7.28, 43.0], [3.68, 7.65, 43.0], [5.35, 9.37, 41.16], [2.65, 5.54, 41.17], [1.87, 7.76, 39.83], [4.58, 7.14, 39.83], [0.4, 8.71, 39.43], [3.1, 6.19, 39.43], [3.96, 9.52, 38.61], [1.26, 5.38, 38.61], [0.25, 7.82, 37.51], [2.95, 7.08, 37.51], [3.82, 8.63, 36.69], [1.12, 6.29, 36.68], [2.35, 9.58, 36.3], [5.06, 5.31, 36.31], [1.57, 6.95, 34.95], [4.27, 7.94, 34.95], [3.48, 5.31, 33.61], [0.76, 9.59, 33.6], [2.01, 6.27, 33.22], [4.71, 8.61, 33.22], [0.17, 7.08, 32.39], [2.88, 7.82, 32.39], [1.88, 5.39, 31.27], [4.59, 9.52, 31.31], [0.02, 6.19, 30.51], [2.71, 8.69, 30.57], [3.97, 7.12, 30.07], [1.26, 7.76, 30.03], [3.32, 9.43, 28.9], [0.48, 5.46, 28.74], [5.16, 7.74, 27.15], [2.43, 7.13, 27.19], [3.4, 8.7, 27.21], [0.7, 6.17, 27.05], [1.92, 9.72, 26.62], [4.6, 5.39, 26.18]], "relaxed_positions_A": [[5.35, 0.51, 6.62], [0.87, 8.28, 6.71], [3.27, 0.29, 6.79], [4.7, 2.63, 7.12], [2.88, 2.09, 7.79], [0.09, 6.87, 7.82], [1.1, 0.92, 8.38], [2.49, 8.78, 8.49], [2.05, 3.75, 8.57], [4.57, 5.41, 8.9], [1.66, 6.72, 8.95], [4.66, 8.28, 9.01], [5.42, 3.35, 9.1], [3.74, 1.37, 9.44], [5.42, 0.3, 10.09], [2.77, 5.18, 9.87], [1.65, 8.97, 10.59], [0.11, 6.92, 10.88], [0.69, 2.08, 10.92], [3.75, 3.74, 11.09], [1.1, 4.94, 11.2], [3.41, 6.6, 11.4], [2.81, 1.74, 11.46], [4.37, 9.48, 11.74], [2.71, 8.38, 12.29], [0.0, 3.51, 12.29], [1.03, 7.31, 12.87], [2.61, 5.32, 13.16], [2.01, 0.43, 13.19], [4.39, 2.05, 13.4], [1.68, 3.3, 13.5], [4.71, 4.92, 13.71], [5.31, 0.02, 13.75], [3.73, 7.78, 14.03], [0.0, 6.71, 14.61], [2.71, 1.84, 14.61], [1.68, 5.63, 15.19], [0.1, 3.65, 15.47], [0.7, 8.49, 15.5], [3.73, 0.37, 15.72], [1.03, 1.62, 15.81], [3.41, 3.24, 16.03], [2.81, 8.09, 16.06], [4.39, 6.11, 16.34], [2.71, 5.03, 16.92], [0.0, 0.16, 16.92], [1.03, 3.95, 17.5], [2.61, 1.97, 17.78], [2.01, 6.82, 17.81], [4.39, 8.44, 18.03], [1.68, 9.68, 18.13], [4.71, 1.56, 18.34], [5.31, 6.41, 18.37], [3.73, 4.43, 18.66], [0.0, 3.35, 19.24], [2.71, 8.22, 19.24], [1.66, 2.27, 19.81], [0.12, 0.27, 20.09], [0.7, 5.12, 20.14], [3.8, 6.79, 20.36], [1.05, 8.0, 20.46], [3.4, 9.67, 20.58], [2.83, 4.79, 20.69], [4.35, 2.8, 20.94], [2.72, 1.68, 21.46], [0.05, 6.49, 21.67], [1.03, 0.7, 22.14], [2.71, 8.31, 22.31], [2.0, 3.43, 22.6], [4.39, 4.98, 22.66], [1.9, 6.23, 22.55], [4.76, 7.94, 22.95], [5.27, 2.92, 22.98], [3.93, 1.05, 23.08], [0.12, 9.53, 23.82], [2.73, 4.92, 23.79], [1.97, 8.96, 24.2], [0.63, 1.73, 24.88], [3.67, 3.34, 24.87], [2.79, 1.24, 24.87], [3.99, 0.33, 43.8], [1.28, 4.87, 43.8], [2.52, 1.23, 42.99], [5.23, 3.92, 42.97], [0.95, 2.42, 43.02], [3.65, 2.78, 43.02], [5.32, 4.5, 41.18], [2.62, 0.67, 41.19], [1.84, 2.89, 39.85], [4.55, 2.28, 39.84], [0.37, 3.84, 39.44], [3.07, 1.32, 39.45], [3.93, 4.65, 38.63], [1.23, 0.51, 38.63], [0.22, 2.95, 37.53], [2.92, 2.22, 37.53], [3.79, 3.76, 36.7], [1.09, 1.42, 36.7], [2.32, 4.72, 36.31], [5.03, 0.44, 36.32], [1.54, 2.08, 34.97], [4.24, 3.07, 34.97], [3.45, 0.44, 33.63], [0.73, 4.73, 33.62], [1.98, 1.4, 33.23], [4.68, 3.74, 33.24], [0.14, 2.21, 32.41], [2.85, 2.95, 32.41], [1.82, 0.51, 31.31], [4.54, 4.66, 31.29], [0.01, 1.31, 30.44], [2.73, 3.87, 30.37], [3.95, 2.32, 30.09], [1.25, 2.87, 30.08], [3.07, 4.52, 28.63], [0.39, 0.69, 28.71], [4.74, 2.79, 27.32], [2.06, 2.54, 26.94], [3.38, 4.03, 26.71], [0.52, 1.45, 26.88], [1.87, 5.08, 25.81], [4.47, 0.16, 25.99], [3.99, 5.2, 43.8], [1.28, 9.74, 43.8], [2.52, 6.1, 42.99], [5.23, 8.79, 42.97], [0.95, 7.29, 43.02], [3.65, 7.65, 43.02], [5.32, 9.37, 41.18], [2.62, 5.54, 41.19], [1.84, 7.76, 39.85], [4.55, 7.15, 39.84], [0.37, 8.71, 39.44], [3.07, 6.19, 39.45], [3.93, 9.52, 38.63], [1.23, 5.38, 38.63], [0.22, 7.82, 37.53], [2.92, 7.09, 37.53], [3.79, 8.63, 36.7], [1.09, 6.29, 36.7], [2.32, 9.59, 36.31], [5.03, 5.31, 36.32], [1.54, 6.95, 34.97], [4.24, 7.94, 34.97], [3.45, 5.31, 33.63], [0.73, 9.6, 33.62], [1.98, 6.28, 33.23], [4.68, 8.61, 33.24], [0.14, 7.09, 32.41], [2.85, 7.82, 32.41], [1.86, 5.39, 31.3], [4.56, 9.52, 31.34], [0.01, 6.18, 30.52], [2.7, 8.7, 30.58], [3.96, 7.13, 30.1], [1.25, 7.76, 30.07], [3.31, 9.45, 28.92], [0.48, 5.48, 28.76], [5.18, 7.76, 27.15], [2.45, 7.15, 27.2], [3.42, 8.73, 27.22], [0.73, 6.19, 27.07], [1.93, 9.74, 26.65], [4.62, 5.4, 26.22]], "largest_force_eV_per_A": 0.075}, "notes_on_the_results": {"warnings": ["YScO₃'s bare levels, and so the dipole, are those of its partly filled plane, and may be far from a real surface's. So may the line-up, where the crystals hardly bond."]}, "run_times": ["structure search with the learned potential PET-MAD and D3 (164 atoms): 430 s on 16 vCPUs (Intel Xeon).", "r²SCAN+rVV10 potentials and edges of a bulk crystal in our DFT code, 2 runs (14 to 20 atoms): 8 to 13 s each on 16 vCPUs (AMD EPYC, Intel Xeon).", "HSE06 band edges of a bulk crystal in our DFT code (20 atoms): 14 s on 60 vCPUs (AMD EPYC).", "HSE06 band edges of a bulk crystal in our DFT code (14 atoms): 19 s on 16 vCPUs (Intel Xeon).", "r²SCAN+rVV10 relaxation of a slab in our DFT code, 5 runs (80 to 164 atoms): 49 to 555 s each on 16 vCPUs (AMD EPYC, Intel Xeon).", "r²SCAN+rVV10 single point of a slab in our DFT code, 5 runs (80 to 164 atoms): 22 to 224 s each on 16 vCPUs (AMD EPYC, Intel Xeon)."]}